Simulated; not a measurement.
{"subject": "Diffusion of Ag in place of Ni, with one Ni vacancy, along the Σ3 (111)[1-10] symmetric tilt boundary of NiAl (CsCl type)", "series": ["Vacancies, alone or with a guest, diffusing along the Σ3 (111)[1-10] symmetric tilt boundary of NiAl (CsCl type), in which the moving element changes", "Diffusion of Ag in place of Ni, with one Ni vacancy, along grain boundaries of NiAl (CsCl type), in which the boundary changes"], "method": "Plane-wave PAW r²SCAN, at a cutoff of 480 eV, with no spin–orbit coupling, zero-point energy, tunnelling or entropy. The periodic cell has 128 sites and one defect, 8.1 Å from its images. Its size is fixed, as are the atoms at its second boundary, 13.6 Å away. The perfect crystal's cell has 128 sites, and meshes that are about as dense. A learned potential proposed the defect's forms and the hops between them, some of several atoms at once, within about 4.5 Å of the boundary. An optimiser of ours then relaxed on r²SCAN's forces the forms that might be lowest, and the forms and saddles of the lowest routes, aiming at 0.03 eV/Å, on 6 k-points and with a Gaussian smearing of 0.25 eV. Those runs had no spin. It passed by those of the host's hops that the potential, corrected by the case's DFT results, put about 0.3 eV or more under their route's top. Hops in which atoms pass from site to site in a ring round the cell, or that take an antisite about half its width from the rest of the defect, were left out. Each relaxed hop was traced from end to end, in steps that move no atom by more than about 1 Å, so a short one may have no points but its ends and its top. No frequencies were calculated. Each energy is a single point on 35 k-points, with a search for lower electronic states, extrapolated from a smearing of 0.15 eV. There the program solves a few k-points and interpolates to the rest, and the search's trials take a coarser mesh. The other methods are such single points on r²SCAN's deciding structures, on 35 k-points, scaled to their own volume of NiAl: PBEsol (360 eV, lengths × 0.9993) and RPBE (360 eV, lengths × 1.0186). Lengths, charges and moments are r²SCAN's. A route is a chain of hops that carries Ag on without end, at least partly along the named direction, and its migration barrier is its highest point over that defect's lowest form. A guest and its vacancy or extra atom travel together, within about half the cell's width, so routes on which they part are left out. Of the host's atoms only Ni was sent from site to site, so forms and routes with antisites weren't sought, though any that turned up count. They could raise or lower the barrier. Each migration barrier counts from the lowest state in its own cell, so where the boundary binds the mover it can have a higher one than the crystal and still carry more.", "known_errors": "In random cases without a gap, a second search, twice as hard and on another potential, changed the easiest direction's value by 0.03 eV on average (2% of the mean value), and by over 0.1 eV in 4 of 32, and the other direction's by 0.02 eV on average (1% of the mean value), and by over 0.1 eV in 3 of 32. In tests, mostly of metals' grain boundaries, a new search in a cell of about twice the area changed the easiest direction's value by 0.15 eV on average (8% of the mean value), and by over 0.1 eV in 7 of 12, and the other direction's by 0.13 eV on average (6% of the mean value), and by over 0.1 eV in 3 of 11. One ordered boundary or interface at 0 K isn't a real one, which is more disordered and has many routes. ", "lab_check": "Too few measurements could be compared to pass or fail our migration barriers in conducting compounds. The mean error of r²SCAN was 1.56 eV for 3 loosely measured activation energies of guests in films of TiN (205% of their size, with all of ours too high). Such measurements disagree widely, and a film may have open gaps between its grains.", "clean_boundary": {"method": "r²SCAN", "crystal": "CsCl type", "sigma": 3, "disorientation_deg": 60.0, "energy_J_m2": 0.834, "excess_volume_A": 0.34, "roomiest_hole_radius_A": 1.94, "roomiest_hole_radius_in_the_bulk_A": 1.6, "repeat_in_coincidence_cells": 1, "found_by": "A search of 665 trials on interatomic potentials, ranked by the learned PET-MAD, varied the grains' slide, the boundary's number of atoms and its repeat, at the crystal's composition. r²SCAN relaxed the lowest candidates, and this is the lowest of those that ended soundly, or the simplest that ties with it."}, "doubts": ["At the boundary a lone Ni vacancy's lowest route passes through antisites in r²SCAN. Those weren't sought systematically beside the guest, so the guest's barrier may be too high, and its values don't compare with that vacancy's."], "in_the_perfect_crystal": [{"defect": "Ag in place of Ni, with one Ni vacancy", "searched": {"PET-MAD": {"starts": 20, "forms": 5, "paths": 18}, "r²SCAN": {"forms": 4, "paths": 2}}, "forms": [{"form": "A", "Ag": {"neighbours_A": {"Al": [2.57, 2.57, 2.57, 2.59, 2.59, 2.59, 2.61, 2.64], "Ni": [2.85, 2.85, 2.85, 2.9, 2.9, 2.9]}, "next_atom_beyond_those_A": 4.03, "Voronoi_volume_A3": 13.0, "from_the_nearest_Ni_site_A": 0.04, "Bader_charge_e": -1.63}, "emptiest_Ni_site_before_it_was_emptied": {"neighbours_A": {"Al": [2.48, 2.48, 2.48, 2.48, 2.48, 2.48, 2.48, 2.48], "Ni": [2.86, 2.86, 2.86, 2.86, 2.86, 2.86]}, "next_atom_beyond_those_A": 4.05, "Voronoi_volume_A3": 11.7}, "nearest_atom_to_that_site_now_A": 2.28, "Ag_to_that_A": 4.92, "over_the_lowest_form_eV": {"r²SCAN": 0.0}}, {"form": "B", "Ag": {"neighbours_A": {"Al": [2.59, 2.59, 2.59, 2.59, 2.59, 2.59, 2.6, 2.6], "Ni": [2.87, 2.87, 2.87, 2.87, 2.89, 2.89]}, "next_atom_beyond_those_A": 4.03, "Voronoi_volume_A3": 13.0, "from_the_nearest_Ni_site_A": 0.02, "Bader_charge_e": -1.6}, "emptiest_Ni_site_before_it_was_emptied": {"neighbours_A": {"Al": [2.48, 2.48, 2.48, 2.48, 2.48, 2.48, 2.48, 2.48], "Ni": [2.86, 2.86, 2.86, 2.86, 2.86, 2.86]}, "next_atom_beyond_those_A": 4.05, "Voronoi_volume_A3": 11.7}, "nearest_atom_to_that_site_now_A": 2.37, "Ag_to_that_A": 4.03, "over_the_lowest_form_eV": {"r²SCAN": 0.02}}, {"form": "C", "Ag": {"neighbours_A": {"Al": [2.58, 2.58, 2.58, 2.59, 2.59, 2.59, 2.59, 2.59], "Ni": [2.85, 2.85, 2.85, 2.85, 2.86]}, "next_atom_beyond_those_A": 4.05, "Voronoi_volume_A3": 13.1, "from_the_nearest_Ni_site_A": 0.01, "Bader_charge_e": -1.87}, "emptiest_Ni_site_before_it_was_emptied": {"neighbours_A": {"Al": [2.48, 2.48, 2.48, 2.48, 2.48, 2.48, 2.48, 2.48], "Ni": [2.86, 2.86, 2.86, 2.86, 2.86, 2.86]}, "next_atom_beyond_those_A": 4.05, "Voronoi_volume_A3": 11.7}, "nearest_atom_to_that_site_now_A": 2.43, "Ag_to_that_A": 2.87, "over_the_lowest_form_eV": {"r²SCAN": 0.07}}], "main_hops": [{"hop": 1, "between_forms": ["C", "C"], "atoms_that_move_A": [["Ag", 2.89]], "Ag_at_the_top": {"neighbours_A": {"Al": [2.39, 2.39, 2.39, 2.39]}, "next_atom_beyond_those_A": 3.19, "Voronoi_volume_A3": 16.6}, "top_over_its_two_ends_eV": {"r²SCAN": [1.97, 1.97]}, "top_over_the_lowest_form_eV": {"r²SCAN": 2.05}}, {"hop": 2, "between_forms": ["B", "C"], "atoms_that_move_A": [["Ni", 2.96]], "Ni_at_the_top": {"neighbours_A": {"Al": [2.21, 2.22, 2.3, 2.32]}, "next_atom_beyond_those_A": 2.91, "Voronoi_volume_A3": 15.3}, "top_over_its_two_ends_eV": {"r²SCAN": [2.71, 2.66]}, "top_over_the_lowest_form_eV": {"r²SCAN": 2.73}}], "lowest_route_in_any_direction": {"hops_in_a_repeat": 5, "repeat_A": 2.86, "highest_hop": 2, "migration_barrier_eV": {"r²SCAN": 2.73, "PBEsol": 2.59, "RPBE": 2.33}}}], "at_the_boundary": [{"defect": "Ag in place of Ni, with one Ni vacancy", "searched": {"PET-MAD": {"starts": 52, "forms": 33, "paths": 68}, "r²SCAN": {"forms": 7, "paths": 6, "further_tops_looked_at": 1}}, "forms": [{"form": "A", "Ag": {"height_A": 0.01, "neighbours_A": {"Al": [2.67, 2.67, 2.67, 2.84, 2.84, 2.84, 2.85, 2.85, 2.85]}, "next_atom_beyond_those_A": 3.4, "Voronoi_volume_A3": 16.7, "from_the_nearest_Ni_site_A": 1.17, "Bader_charge_e": -1.49}, "emptiest_Ni_site_before_it_was_emptied": {"height_A": 1.18, "neighbours_A": {"Al": [2.34, 2.41, 2.41, 2.41, 2.62, 2.62, 2.62], "Ni": [2.36, 2.72, 2.72, 2.72]}, "next_atom_beyond_those_A": 3.76, "Voronoi_volume_A3": 11.8}, "nearest_atom_to_that_site_now_A": 1.2, "Ag_to_that_A": 1.2, "over_the_lowest_form_eV": {"r²SCAN": 0.0}}, {"form": "B", "Ag": {"height_A": 1.12, "neighbours_A": {"Ni": [2.44, 2.75, 2.76, 2.76], "Al": [2.49, 2.53, 2.53, 2.53, 2.7, 2.71, 2.72]}, "next_atom_beyond_those_A": 3.67, "Voronoi_volume_A3": 13.3, "from_the_nearest_Ni_site_A": 0.07, "Bader_charge_e": -1.76}, "emptiest_Ni_site_before_it_was_emptied": {"height_A": 1.18, "neighbours_A": {"Al": [2.34, 2.41, 2.41, 2.41, 2.62, 2.62, 2.62], "Ni": [2.36, 2.72, 2.72, 2.72]}, "next_atom_beyond_those_A": 3.76, "Voronoi_volume_A3": 11.8}, "nearest_atom_to_that_site_now_A": 2.13, "Ag_to_that_A": 4.65, "over_the_lowest_form_eV": {"r²SCAN": 0.88}}], "main_hops": [{"hop": 1, "between_forms": ["B", "B"], "atoms_that_move_A": [["Ag", 4.64]], "Ag_at_the_top": {"height_A": 0.02, "neighbours_A": {"Al": [2.32, 2.33, 2.47, 2.59, 2.62], "Ni": [2.59, 2.61, 2.73, 2.74]}, "next_atom_beyond_those_A": 3.39, "Voronoi_volume_A3": 14.2, "Bader_charge_e": -1.53}, "top_over_its_two_ends_eV": {"r²SCAN": [1.83, 1.83]}, "top_over_the_lowest_form_eV": {"r²SCAN": 2.71}}], "lowest_route_along_[1-10]": {"hops_in_a_repeat": 7, "repeat_A": {"[1-10]": 2.02, "[11-2]": 3.51}, "highest_hop": 1, "migration_barrier_eV": {"r²SCAN": 2.71, "PBEsol": 2.71, "RPBE": 2.45}}, "lowest_route_along_[11-2]": {"hops_in_a_repeat": 7, "repeat_A": {"[1-10]": 2.02, "[11-2]": 3.51}, "highest_hop": 1, "migration_barrier_eV": {"r²SCAN": 2.71, "PBEsol": 2.71, "RPBE": 2.45}}}], "result": {"in the perfect crystal": {"migration_barrier_eV": {"r²SCAN": 2.73, "PBEsol": 2.59, "RPBE": 2.33}}, "along [1-10]": {"migration_barrier_eV": {"r²SCAN": 2.71, "PBEsol": 2.71, "RPBE": 2.45}}, "along [11-2]": {"migration_barrier_eV": {"r²SCAN": 2.71, "PBEsol": 2.71, "RPBE": 2.45}}, "segregation_energy_eV_negative_if_bound": {"r²SCAN": -0.89, "PBEsol": -0.87, "RPBE": -0.86}, "easiest_top_over_the_lowest_state_in_the_perfect_crystal_eV": {"r²SCAN": 1.82, "PBEsol": 1.85, "RPBE": 1.59}, "easiest_direction_less_the_perfect_crystal_eV": {"r²SCAN": -0.02, "PBEsol": 0.12, "RPBE": 0.12}, "agreement": "In PBEsol and RPBE the migration barrier is higher along the boundary. In r²SCAN the difference is within 0.05 eV of zero. They span 0.14 eV, or 117% of the largest.", "with_the_segregation_energy_counted": {"about": "That difference plus the segregation energy is the change in the activation energy of the flux that this defect carries, while it's dilute and in equilibrium with the perfect crystal. A strongly bound one soon fills its sites, and then gains less. Another defect may carry more.", "easiest_direction_less_the_perfect_crystal_eV": {"r²SCAN": -0.91, "PBEsol": -0.74, "RPBE": -0.74}, "agreement": "The methods agree on the sign. In r²SCAN, PBEsol and RPBE that flux has a lower activation energy along the boundary. They span 0.17 eV, or 19% of the largest."}, "log10_rates": {"about": "The common logarithm of (kT/h) exp(−E/kT), per second, with that migration barrier as E. The prefactor is assumed, and entropies and correlation are left out, so it may be off by a few powers of ten. It's for a defect that is already there.", "at_100_C": {"easiest direction": {"r²SCAN": -23.7, "PBEsol": -23.7, "RPBE": -20.2, "spread": 3.5}, "perfect crystal": {"r²SCAN": -24.0, "PBEsol": -22.1, "RPBE": -18.6, "spread": 5.4}}, "at_400_C": {"easiest direction": {"r²SCAN": -7.1, "PBEsol": -7.1, "RPBE": -5.2, "spread": 1.9}, "perfect crystal": {"r²SCAN": -7.3, "PBEsol": -6.2, "RPBE": -4.3, "spread": 3.0}}}}, "structures": {"of": "Ag in place of Ni, with one Ni vacancy, at the boundary, relaxed in r²SCAN", "cell_A": [[8.0999, 0.0, 0.0], [4.05, 7.0148, 0.0], [0.0, 0.0, 27.1272]], "boundary_at_z_A": 13.56, "symbols": "Al Al Al Al Al Al Al Al Al Al Al Al Ni Ni Ni Ni Ni Ni Ni Ni Al Al Al Al Al Al Al Al Al Al Al Al Al Al Al Al Al Al Al Al Al Al Al Al Al Al Al Al Al Al Al Al Al Al Al Al Al Al Al Al Al Al Al Al Al Al Al Al Al Al Al Al Ni Ni Ni Ni Ni Ni Ni Ni Ni Ni Ni Ni Ni Ni Ni Ni Ni Ni Ni Ni Ni Ni Ni Ni Ni Ni Ni Ni Ni Ni Ni Ni Ni Ni Ni Ni Ni Ni Ni Ni Ni Ni Ni Ni Ni Ni Ni Ni Ni Ni Ni Ni Ni Ni Ag", "lowest_form_A": [[1.01, 0.58, 0.0], [3.04, 1.75, 1.76], [3.04, 1.75, 25.37], [3.04, 4.09, 0.0], [5.06, 5.26, 1.76], [5.06, 5.26, 25.37], [5.06, 0.58, 0.0], [7.09, 1.75, 1.76], [7.09, 1.75, 25.37], [7.09, 4.09, 0.0], [9.11, 5.26, 1.76], [9.11, 5.26, 25.37], [5.06, 2.92, 1.18], [5.06, 2.92, 25.95], [7.09, 6.43, 1.18], [7.09, 6.43, 25.95], [9.11, 2.92, 1.18], [9.11, 2.92, 25.95], [11.14, 6.43, 1.18], [11.14, 6.43, 25.95], [5.06, 2.92, 3.54], [1.01, 0.59, 5.12], [3.04, 1.76, 6.81], [5.07, 2.92, 8.48], [1.02, 0.59, 10.14], [3.01, 1.74, 11.88], [5.07, 2.93, 13.56], [3.0, 1.73, 15.24], [1.02, 0.59, 16.98], [5.07, 2.93, 18.64], [3.04, 1.76, 20.31], [1.01, 0.59, 22.0], [5.06, 2.92, 23.59], [7.09, 6.43, 3.53], [3.04, 4.09, 5.12], [5.07, 5.26, 6.81], [7.07, 6.44, 8.46], [3.04, 4.1, 10.03], [5.07, 5.31, 11.88], [7.38, 6.27, 13.56], [5.07, 5.31, 15.24], [3.04, 4.1, 17.1], [7.07, 6.44, 18.67], [5.07, 5.26, 20.31], [3.04, 4.09, 22.0], [7.09, 6.43, 23.6], [9.11, 2.92, 3.53], [5.07, 0.59, 5.12], [7.09, 1.76, 6.81], [9.12, 2.9, 8.46], [5.07, 0.58, 10.03], [7.13, 1.74, 11.88], [9.12, 3.26, 13.57], [7.13, 1.74, 15.24], [5.07, 0.58, 17.1], [9.12, 2.9, 18.67], [7.09, 1.76, 20.31], [5.07, 0.59, 22.0], [9.11, 2.92, 23.6], [11.14, 6.43, 3.53], [7.08, 4.09, 5.12], [9.12, 5.26, 6.75], [11.16, 6.44, 8.46], [7.09, 4.1, 10.03], [9.12, 5.26, 11.64], [10.86, 6.27, 13.56], [9.12, 5.26, 15.49], [7.09, 4.1, 17.1], [11.16, 6.44, 18.67], [9.12, 5.26, 20.38], [7.08, 4.09, 22.0], [11.14, 6.43, 23.6], [1.01, 0.58, 2.59], [3.04, 1.75, 4.3], [5.07, 2.92, 6.01], [1.01, 0.59, 7.6], [3.01, 1.74, 9.36], [5.07, 2.93, 11.01], [5.07, 2.93, 16.12], [3.02, 1.74, 17.76], [1.01, 0.59, 19.53], [5.07, 2.92, 21.11], [3.04, 1.75, 22.83], [1.01, 0.58, 24.54], [3.04, 4.09, 2.59], [5.06, 5.27, 4.3], [7.08, 6.44, 5.98], [3.03, 4.1, 7.6], [5.07, 5.3, 9.36], [7.09, 6.44, 10.98], [3.04, 4.1, 12.36], [3.04, 4.1, 14.77], [7.08, 6.44, 16.15], [5.07, 5.3, 17.76], [3.03, 4.1, 19.53], [7.08, 6.44, 21.15], [5.06, 5.26, 22.83], [3.04, 4.09, 24.54], [5.06, 0.59, 2.59], [7.09, 1.75, 4.3], [9.12, 2.92, 5.98], [5.06, 0.58, 7.6], [7.12, 1.74, 9.36], [9.12, 2.92, 10.98], [5.07, 0.59, 12.36], [5.07, 0.59, 14.77], [9.12, 2.92, 16.15], [7.12, 1.74, 17.76], [5.07, 0.58, 19.53], [9.12, 2.92, 21.15], [7.09, 1.75, 22.83], [5.06, 0.59, 24.54], [7.09, 4.09, 2.59], [9.11, 5.26, 4.28], [11.15, 6.44, 5.98], [7.1, 4.1, 7.6], [9.12, 5.26, 9.17], [11.15, 6.44, 10.98], [7.1, 4.1, 12.36], [7.1, 4.1, 14.77], [11.15, 6.44, 16.15], [9.12, 5.26, 17.96], [7.1, 4.1, 19.53], [11.15, 6.44, 21.15], [9.11, 5.26, 22.84], [7.09, 4.09, 24.54], [1.02, 0.59, 13.55]], "top_of_the_easiest_route_A": [[1.01, 0.58, 0.0], [3.04, 1.75, 1.76], [3.04, 1.75, 25.37], [3.04, 4.09, 0.0], [5.06, 5.26, 1.76], [5.06, 5.26, 25.37], [5.06, 0.58, 0.0], [7.09, 1.75, 1.76], [7.09, 1.75, 25.37], [7.09, 4.09, 0.0], [9.11, 5.26, 1.76], [9.11, 5.26, 25.37], [5.06, 2.92, 1.18], [5.06, 2.92, 25.95], [7.09, 6.43, 1.18], [7.09, 6.43, 25.95], [9.11, 2.92, 1.18], [9.11, 2.92, 25.95], [11.14, 6.43, 1.18], [11.14, 6.43, 25.95], [5.06, 2.91, 3.51], [1.0, 0.57, 5.1], [3.02, 1.73, 6.79], [5.03, 2.87, 8.43], [0.98, 0.55, 10.09], [2.91, 1.7, 11.88], [5.16, 2.75, 13.52], [3.04, 1.89, 15.24], [1.05, 0.65, 17.13], [5.08, 2.95, 18.7], [3.06, 1.79, 20.34], [1.03, 0.61, 22.04], [5.07, 2.93, 23.62], [7.08, 6.42, 3.51], [3.02, 4.07, 5.09], [5.05, 5.24, 6.66], [7.08, 6.41, 8.42], [3.0, 4.05, 10.0], [5.05, 5.16, 11.27], [7.27, 6.44, 13.6], [5.17, 5.34, 15.89], [3.07, 4.14, 17.04], [7.13, 6.49, 18.7], [5.09, 5.29, 20.47], [3.05, 4.11, 22.03], [7.1, 6.45, 23.61], [9.11, 2.91, 3.52], [5.05, 0.57, 5.09], [7.08, 1.73, 6.77], [9.1, 2.88, 8.43], [5.05, 0.54, 9.99], [7.11, 1.72, 11.75], [9.01, 2.98, 13.56], [7.12, 1.8, 15.35], [5.12, 0.63, 17.13], [9.16, 2.96, 18.7], [7.12, 1.79, 20.38], [5.08, 0.61, 22.04], [9.12, 2.94, 23.61], [11.13, 6.42, 3.51], [7.08, 4.07, 5.09], [9.1, 5.23, 6.75], [11.11, 6.41, 8.41], [7.07, 4.04, 9.98], [9.08, 5.22, 11.78], [10.88, 6.59, 13.55], [9.17, 5.26, 15.36], [7.14, 4.13, 17.15], [11.16, 6.47, 18.71], [9.14, 5.29, 20.36], [7.11, 4.12, 22.04], [11.14, 6.45, 23.62], [1.01, 0.58, 2.58], [3.03, 1.74, 4.28], [5.04, 2.88, 5.96], [0.99, 0.55, 7.57], [3.0, 1.7, 9.34], [5.0, 2.8, 10.94], [1.05, 0.65, 14.72], [5.1, 2.92, 16.16], [3.08, 1.83, 17.78], [1.03, 0.62, 19.58], [5.08, 2.93, 21.18], [3.05, 1.77, 22.85], [1.01, 0.59, 24.55], [3.03, 4.09, 2.58], [5.05, 5.25, 4.24], [7.09, 6.42, 5.95], [3.02, 4.07, 7.54], [5.03, 5.25, 9.0], [7.12, 6.42, 10.96], [2.99, 4.04, 12.41], [7.19, 6.56, 16.19], [5.07, 5.3, 18.14], [3.07, 4.13, 19.56], [7.13, 6.47, 21.17], [5.07, 5.28, 22.89], [3.04, 4.1, 24.55], [5.06, 0.58, 2.56], [7.08, 1.74, 4.28], [9.1, 2.9, 5.98], [5.05, 0.54, 7.55], [7.09, 1.7, 9.26], [9.1, 2.92, 10.96], [5.02, 0.57, 12.33], [5.06, 0.63, 14.79], [9.12, 2.95, 16.17], [7.13, 1.8, 17.89], [5.1, 0.62, 19.57], [9.14, 2.95, 21.15], [7.1, 1.77, 22.86], [5.07, 0.59, 24.56], [7.09, 4.09, 2.58], [9.1, 5.25, 4.27], [11.11, 6.42, 5.93], [7.07, 4.07, 7.56], [9.09, 5.22, 9.24], [11.07, 6.4, 10.95], [7.01, 4.09, 12.34], [7.07, 4.17, 14.79], [11.15, 6.51, 16.16], [9.18, 5.3, 17.86], [7.11, 4.12, 19.58], [11.14, 6.47, 21.2], [9.13, 5.28, 22.84], [7.09, 4.1, 24.55], [0.86, -1.69, 13.58]]}, "run_times": ["search for forms and paths on the learned potential PET-MAD, 3 runs (127 atoms): 41 to 640 s each on 16 vCPUs (AMD EPYC, AMD EPYC 9755).", "force constants on the learned potential PET-MAD, from which DFT's optimiser starts, 7 runs (127 atoms): 32 to 116 s each on 8 vCPUs (AMD EPYC, AMD EPYC 9755, Intel Xeon).", "r²SCAN relaxations of forms, paths and saddles in the DFT code, 9 runs (127 atoms): 10 to 55 s each on one H100.", "search for forms and paths on the learned potential PET-MAD, 11 runs (127 atoms): 1 to 558 s each on 8 vCPUs (AMD EPYC, AMD EPYC 9755, Intel Xeon).", "r²SCAN single point, with a search for lower electronic states, in the DFT code, 8 runs (127 atoms): 34 to 50 s each on one H100.", "PBEsol stresses of the perfect crystal, for its lattice, in the DFT code (2 atoms): 5 s on 16 vCPUs (AMD EPYC).", "PBEsol single point, with a search for lower electronic states, in the DFT code, 5 runs (127 atoms): 18 to 20 s each on one H100.", "RPBE stresses of the perfect crystal, for its lattice, in the DFT code (2 atoms): 7 s on 16 vCPUs (AMD EPYC).", "RPBE single point, with a search for lower electronic states, in the DFT code, 6 runs (127 to 128 atoms): 18 to 31 s each on one H100.", "r²SCAN single point, with a search for lower electronic states, in the DFT code, 2 runs (128 atoms): 32 to 71 s each on one H200.", "PBEsol single point, with a search for lower electronic states, in the DFT code, 2 runs (128 atoms): 18 to 24 s each on one H200.", "RPBE single point, with a search for lower electronic states, in the DFT code (128 atoms): 21 s on one H200.", "r²SCAN relaxations of forms, paths and saddles in the DFT code, 5 runs (127 atoms): 235 to 752 s each on 8 vCPUs (AMD EPYC 9755)."]}